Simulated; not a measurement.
{"material": "C2/c Nb₂O₅(100) on P4/mmm Ca₃BN₃(110)", "family": "junctions of semiconductors and insulators", "design": {"substrate": "Ca3BN3", "film": "Nb2O5", "fit": 1}, "method": "One abrupt interface between two stoichiometric slabs in vacuum, at 0 K, with the film strained to the substrate. Indices are on the axes of each space group's standard setting. Each crystal was relaxed beforehand in r²SCAN+rVV10 in VASP. The learned potential PET-MAD ranked its faces and endings, and with D3 chose the arrangement, and but for magnetic metals and some other magnets set the film's thinning and inner displacements and each slab's far face, which DFT holds as they are. r²SCAN+rVV10 in our DFT code (PAW, 480 eV, dipole correction) relaxed up to 6 Å on each side of the interface, and the same atoms of each slab alone, for up to three pairs of endings. The values are those of the pair with the highest work of separation less the cost of its two cuts, which is the potential's less what the bare slabs gain in DFT. Band edges are those of the unstrained bulk crystals in HSE06, plus any spin–orbit shift from r²SCAN in VASP, lined up by the atoms' potentials in each slab's middle, and followed to the interface along any field there.", "check_against_measurements": {"summary": "The valence offsets were compared with published measurements on 103 pairs, whatever face was measured, and the conduction offsets on 40, many of them derived from measured gaps. They were 0.91 and 0.93 eV off (root mean square). Half of the valence offsets were within 0.38 eV, but 19 missed by over 1 eV, and the worst by 3.9 eV. Sorted afterwards, those with a face that is said to be made neutral by a partly filled plane, or with a warning of a field, did no better than predicting no change, and those with a gap of over 6 eV were about 1.2 eV off. The work and the dipole are unchecked. About a fifth of the library was added after this comparison: most of its magnets, ordered alloys and semimetals, every crystal of over 24 atoms, and those with Pr, Nd or a noble gas.", "properties": {"valence offset": {"bar": "missed, with a mean error in a change of 0.92 eV, against a bar of 0.35 and 1.76 for predicting no change", "least_change_taken_as_resolved": "0.95 eV"}, "conduction offset": {"bar": "missed, with a mean error in a change of 0.70 eV, against a bar of 0.35 and 1.42 for predicting no change", "least_change_taken_as_resolved": "0.95 eV"}}}, "known_limit": "Our DFT code often warns that a k-mesh, which is shifted off Γ, lacks the crystal's symmetry. For 107 bulk crystals with that warning, the HSE06 gaps were within 0.1 eV of VASP's. Its effect on the slabs is untested.", "warnings": ["Nothing tests how far the two crystals would react in time, or whether this interface could be grown. Other faces, endings or oxygen contents can give very different values."], "caution": "Some of these results are doubtful; see the notes after them.", "substrate": {"formula": "Ca3BN3", "space_group": "P4/mmm", "lattice_lengths_A": [3.545, 3.545, 8.099], "face": "(110)", "cells_in_the_ending": 1, "outer_planes_before_relaxing": "Ca₃BN₃, Ca₃BN₃ at 2.5 Å", "on_the_relaxed_bare_face": "each element's outermost atom lies at a depth of 0.0 Å for Ca, 0.0 Å for B and 0.1 Å for N", "hse06_gap_eV": 1.29, "r2scan_rvv10_gap_without_spin_orbit_coupling_eV": 0.79, "spin_orbit_coupling_included": false, "bare_ionisation_energy_eV": 2.97, "bare_electron_affinity_eV": 1.68}, "film": {"formula": "Nb2O5", "space_group": "C2/c", "lattice_lengths_A": [12.77, 4.868, 5.545], "face": "(100)", "cells_in_the_ending": 1, "outer_planes_before_relaxing": "O₂, Nb₂ at 0.8 Å, O₂ at 1.2 Å, O₂ at 2.5 Å", "on_the_relaxed_bare_face": "each element's outermost atom lies at a depth of 0.0 Å for O and 0.7 Å for Nb", "note": "The lattice lengths are the unstrained crystal's, and the bare levels the strained film's.", "hse06_gap_eV": 4.11, "r2scan_rvv10_gap_without_spin_orbit_coupling_eV": 3.09, "spin_orbit_coupling_included": true, "bare_ionisation_energy_eV": 8.82, "bare_electron_affinity_eV": 4.72}, "fit": "3 cells of Nb₂O₅(100) on 2 of Ca₃BN₃(110), with [010] along [1-10], in 81.2 Å² and 252 atoms; the film is strained by +3.0% and −2.6% in the plane and −0.1% along its normal", "values": {"valence_offset_eV": -2.86, "conduction_offset_eV": -0.05, "work_of_separation_J_per_m2": 1.75, "shortest_distance_across_A": 1.92, "interface_dipole_eV": 2.98, "alignment": "between types I and II, as the two conduction edges are nearly level"}, "standard_errors": {}, "definitions": {"valence_offset_eV": "The film's valence edge less the substrate's.", "conduction_offset_eV": "The film's conduction edge less the substrate's.", "work_of_separation_J_per_m2": "The energy to part the interface into two relaxed slabs, with the film still strained.", "shortest_distance_across_A": "The shortest distance between an atom of the substrate and one of the film.", "interface_dipole_eV": "How far joining raises the film's levels against the substrate's, from where a common vacuum level puts them."}, "search": ["the learned potential PET-MAD, with D3's dispersion, relaxed 32 placings, and has a work of separation of 1.74 J/m² for this one", "Ca₃BN₃ ends, before relaxing and in one cell of its face, in Ca₃BN₃, Ca₃BN₃ at 2.5 Å", "Nb₂O₅ ends, before relaxing and in one cell of its face, in O₂, Nb₂ at 0.8 Å, O₂ at 1.2 Å, O₂ at 2.5 Å"], "other_endings": [], "bonding": "shortest distance across 1.92 Å (Nb–N, the film's atom first); contacts within 1.17 times their covalent radii and 0.7 Å of both atoms' shortest: Nb–N 2.5 per nm² at 1.92 Å, O–Ca 17.2 per nm² at 2.18–2.61 Å", "structure": {"cell_A": [[5.013, 0.0, 0.0], [0.0, 16.198, 0.0], [0.0, 0.0, 53.76]], "symbols": "Ca Ca Ca B N N N Ca Ca Ca B N N N Ca Ca Ca B N N N Ca Ca Ca B N N N Ca Ca Ca B N N N Ca Ca Ca B N N N Ca Ca Ca B N N N Ca Ca Ca B N N N Ca Ca Ca B N N N Ca Ca Ca B N N N Ca Ca Ca B N N N Ca Ca Ca B N N N Ca Ca Ca B N N N Ca Ca Ca B N N N Ca Ca Ca B N N N Ca Ca Ca B N N N Ca Ca Ca B N N N Ca Ca Ca B N N N O O Nb Nb O O O O O O Nb Nb O O O O Nb Nb O O O O O O Nb Nb O O O O Nb Nb O O O O O O Nb Nb O O O O Nb Nb O O O O O O Nb Nb O O O O Nb Nb O O O O O O Nb Nb O O O O Nb Nb O O O O O O Nb Nb O O O O Nb Nb O O O O O O Nb Nb O O O O Nb Nb O O O O O O Nb Nb O O O O Nb Nb O O O O O O Nb Nb O O", "substrate_atoms": 126, "positions_from_the_learned_potential_A": [[0.0, 16.2, 7.4], [2.51, 2.19, 7.27], [2.51, 5.9, 7.27], [5.01, 4.04, 7.27], [2.5, 16.19, 7.38], [5.01, 2.69, 7.32], [0.0, 5.39, 7.33], [2.51, 16.19, 9.82], [0.0, 2.27, 9.78], [0.0, 5.83, 9.78], [2.51, 4.05, 9.78], [0.0, 16.2, 9.79], [2.5, 2.71, 9.79], [2.51, 5.39, 9.79], [0.0, 0.0, 12.29], [2.51, 2.25, 12.29], [2.51, 5.85, 12.29], [0.0, 4.05, 12.29], [2.51, 0.0, 12.29], [0.0, 2.7, 12.29], [0.0, 5.4, 12.29], [2.51, 0.0, 14.8], [0.0, 2.25, 14.8], [0.0, 5.85, 14.8], [2.51, 4.05, 14.8], [0.0, 0.0, 14.8], [2.51, 2.7, 14.8], [2.51, 5.4, 14.8], [0.0, 0.0, 17.3], [2.51, 2.25, 17.3], [2.51, 5.85, 17.3], [0.0, 4.05, 17.3], [2.51, 0.0, 17.3], [0.0, 2.7, 17.3], [0.0, 5.4, 17.3], [2.51, 0.0, 19.81], [0.0, 2.25, 19.81], [0.0, 5.85, 19.81], [2.51, 4.05, 19.81], [0.0, 0.0, 19.81], [2.51, 2.7, 19.81], [2.51, 5.4, 19.81], [0.0, 0.0, 22.31], [2.51, 2.25, 22.31], [2.51, 5.85, 22.31], [0.0, 4.05, 22.31], [2.51, 0.0, 22.31], [0.0, 2.7, 22.31], [0.0, 5.4, 22.31], [2.81, 0.0, 24.77], [0.27, 2.27, 24.79], [4.76, 5.85, 24.88], [2.53, 4.07, 24.81], [0.39, 0.01, 24.86], [2.81, 2.76, 24.77], [2.25, 5.4, 24.81], [0.85, 0.26, 27.46], [3.12, 2.55, 27.4], [2.02, 5.75, 27.36], [0.15, 3.91, 27.13], [3.54, 16.14, 27.49], [0.63, 2.67, 27.11], [4.56, 5.1, 27.15], [0.0, 8.1, 7.4], [2.51, 10.29, 7.27], [2.51, 14.0, 7.27], [5.01, 12.14, 7.27], [2.5, 8.09, 7.38], [5.01, 10.79, 7.32], [0.0, 13.49, 7.33], [2.51, 8.1, 9.82], [0.0, 10.37, 9.78], [0.0, 13.92, 9.78], [2.51, 12.15, 9.78], [0.0, 8.1, 9.79], [2.5, 10.8, 9.79], [2.51, 13.49, 9.79], [0.0, 8.1, 12.29], [2.51, 10.35, 12.29], [2.51, 13.95, 12.29], [0.0, 12.15, 12.29], [2.51, 8.1, 12.29], [0.0, 10.8, 12.29], [0.0, 13.49, 12.29], [2.51, 8.1, 14.8], [0.0, 10.35, 14.8], [0.0, 13.95, 14.8], [2.51, 12.15, 14.8], [0.0, 8.1, 14.8], [2.51, 10.8, 14.8], [2.51, 13.49, 14.8], [0.0, 8.1, 17.3], [2.51, 10.35, 17.3], [2.51, 13.95, 17.3], [0.0, 12.15, 17.3], [2.51, 8.1, 17.3], [0.0, 10.8, 17.3], [0.0, 13.49, 17.3], [2.51, 8.1, 19.81], [0.0, 10.35, 19.81], [0.0, 13.95, 19.81], [2.51, 12.15, 19.81], [0.0, 8.1, 19.81], [2.51, 10.8, 19.81], [2.51, 13.49, 19.81], [0.0, 8.1, 22.31], [2.51, 10.35, 22.31], [2.51, 13.95, 22.31], [0.0, 12.15, 22.31], [2.51, 8.1, 22.31], [0.0, 10.8, 22.31], [0.0, 13.49, 22.31], [2.2, 8.1, 24.77], [4.74, 10.37, 24.79], [0.24, 13.95, 24.87], [2.49, 12.17, 24.81], [4.62, 8.11, 24.86], [2.2, 10.85, 24.77], [2.76, 13.49, 24.81], [4.16, 8.36, 27.46], [1.89, 10.64, 27.4], [2.99, 13.84, 27.36], [4.87, 12.01, 27.13], [1.47, 8.05, 27.49], [4.38, 10.77, 27.11], [0.46, 13.19, 27.14], [2.63, 2.03, 46.49], [2.38, 4.73, 46.49], [3.65, 3.43, 45.73], [1.36, 6.13, 45.73], [4.86, 5.01, 45.83], [0.15, 2.31, 45.83], [1.9, 6.07, 43.92], [3.12, 3.37, 43.92], [0.32, 4.14, 42.57], [4.7, 1.44, 42.57], [1.29, 5.6, 42.18], [3.73, 2.9, 42.18], [2.14, 2.06, 41.39], [2.88, 4.76, 41.39], [0.37, 5.78, 40.29], [4.65, 3.08, 40.28], [1.21, 2.23, 39.48], [3.81, 4.93, 39.48], [2.24, 3.65, 39.1], [2.78, 6.35, 39.1], [4.49, 4.45, 37.76], [0.53, 1.76, 37.76], [2.78, 2.57, 36.41], [2.24, 5.27, 36.42], [3.81, 3.99, 36.03], [1.21, 6.69, 36.03], [4.65, 5.84, 35.23], [0.37, 3.14, 35.23], [2.88, 4.16, 34.13], [2.15, 6.86, 34.09], [3.75, 6.04, 33.4], [1.25, 3.29, 33.41], [4.72, 2.06, 32.87], [0.31, 4.76, 32.95], [1.94, 2.89, 31.61], [3.15, 5.54, 31.6], [0.55, 6.3, 29.93], [4.55, 3.59, 29.88], [1.24, 2.79, 29.93], [3.94, 5.4, 29.95], [2.23, 4.17, 29.03], [2.35, 1.49, 29.14], [2.63, 12.83, 46.49], [2.38, 15.53, 46.49], [3.65, 14.23, 45.73], [1.36, 0.73, 45.73], [4.86, 15.8, 45.83], [0.15, 13.1, 45.83], [1.9, 0.67, 43.92], [3.12, 14.17, 43.92], [0.32, 14.94, 42.57], [4.7, 12.24, 42.57], [1.29, 0.2, 42.18], [3.73, 13.69, 42.18], [2.14, 12.86, 41.39], [2.88, 15.55, 41.39], [0.37, 0.38, 40.29], [4.65, 13.88, 40.28], [1.21, 13.03, 39.48], [3.81, 15.73, 39.48], [2.24, 14.45, 39.1], [2.78, 0.95, 39.1], [4.49, 15.25, 37.76], [0.53, 12.55, 37.76], [2.78, 13.37, 36.41], [2.24, 16.07, 36.42], [3.81, 14.78, 36.03], [1.21, 1.29, 36.03], [4.65, 0.44, 35.23], [0.37, 13.94, 35.23], [2.87, 14.96, 34.1], [2.13, 1.46, 34.1], [3.67, 0.6, 33.17], [1.27, 14.14, 33.4], [4.71, 12.86, 32.94], [0.28, 15.56, 32.92], [1.87, 13.64, 31.61], [3.04, 0.19, 31.5], [0.04, 1.07, 29.66], [4.46, 14.4, 29.94], [1.07, 13.51, 29.96], [3.58, 16.16, 29.44], [1.88, 14.9, 29.01], [2.79, 12.27, 29.04], [2.63, 7.43, 46.49], [2.38, 10.13, 46.49], [3.65, 8.83, 45.73], [1.36, 11.53, 45.73], [4.86, 10.41, 45.83], [0.15, 7.7, 45.83], [1.9, 11.47, 43.92], [3.12, 8.77, 43.92], [0.32, 9.54, 42.57], [4.7, 6.84, 42.57], [1.29, 11.0, 42.18], [3.73, 8.29, 42.18], [2.14, 7.46, 41.39], [2.88, 10.15, 41.39], [0.37, 11.18, 40.29], [4.65, 8.48, 40.28], [1.21, 7.63, 39.48], [3.81, 10.33, 39.48], [2.24, 9.05, 39.1], [2.78, 11.74, 39.1], [4.49, 9.85, 37.76], [0.53, 7.16, 37.76], [2.78, 7.97, 36.41], [2.24, 10.67, 36.42], [3.81, 9.39, 36.03], [1.21, 12.08, 36.03], [4.65, 11.24, 35.23], [0.37, 8.54, 35.23], [2.89, 9.56, 34.1], [2.14, 12.26, 34.12], [3.77, 11.39, 33.41], [1.35, 8.7, 33.17], [4.74, 7.46, 32.92], [0.3, 10.16, 32.87], [1.97, 8.28, 31.5], [3.08, 10.98, 31.62], [0.47, 11.69, 29.87], [4.97, 9.17, 29.66], [1.43, 8.06, 29.44], [3.78, 10.89, 29.93], [2.65, 9.59, 29.15], [3.13, 6.81, 29.01]], "relaxed_positions_A": [[0.0, 16.2, 7.4], [2.51, 2.19, 7.27], [2.51, 5.9, 7.27], [5.01, 4.04, 7.27], [2.5, 16.19, 7.38], [5.01, 2.69, 7.32], [0.0, 5.39, 7.33], [2.51, 16.19, 9.82], [0.0, 2.27, 9.78], [0.0, 5.83, 9.78], [2.51, 4.05, 9.78], [0.0, 16.2, 9.79], [2.5, 2.71, 9.79], [2.51, 5.39, 9.79], [0.0, 0.0, 12.29], [2.51, 2.25, 12.29], [2.51, 5.85, 12.29], [0.0, 4.05, 12.29], [2.51, 0.0, 12.29], [0.0, 2.7, 12.29], [0.0, 5.4, 12.29], [2.51, 0.0, 14.8], [0.0, 2.25, 14.8], [0.0, 5.85, 14.8], [2.51, 4.05, 14.8], [0.0, 0.0, 14.8], [2.51, 2.7, 14.8], [2.51, 5.4, 14.8], [0.0, 0.0, 17.3], [2.51, 2.25, 17.3], [2.51, 5.85, 17.3], [0.0, 4.05, 17.3], [2.51, 0.0, 17.3], [0.0, 2.7, 17.3], [0.0, 5.4, 17.3], [2.51, 0.0, 19.81], [0.0, 2.25, 19.81], [0.0, 5.85, 19.81], [2.51, 4.05, 19.81], [0.0, 0.0, 19.81], [2.51, 2.7, 19.81], [2.51, 5.4, 19.81], [0.0, 0.0, 22.31], [2.51, 2.25, 22.31], [2.51, 5.85, 22.31], [0.0, 4.05, 22.31], [2.51, 0.0, 22.31], [0.0, 2.7, 22.31], [0.0, 5.4, 22.31], [2.8, 0.0, 24.76], [0.27, 2.26, 24.79], [4.76, 5.84, 24.88], [2.52, 4.07, 24.8], [0.38, 0.01, 24.88], [2.8, 2.75, 24.77], [2.25, 5.39, 24.81], [0.85, 0.25, 27.45], [3.12, 2.54, 27.4], [2.02, 5.73, 27.36], [0.15, 3.9, 27.16], [3.56, 16.13, 27.53], [0.63, 2.66, 27.13], [4.53, 5.08, 27.18], [0.0, 8.1, 7.4], [2.51, 10.29, 7.27], [2.51, 14.0, 7.27], [5.01, 12.14, 7.27], [2.5, 8.09, 7.38], [5.01, 10.79, 7.32], [0.0, 13.49, 7.33], [2.51, 8.1, 9.82], [0.0, 10.37, 9.78], [0.0, 13.92, 9.78], [2.51, 12.15, 9.78], [0.0, 8.1, 9.79], [2.5, 10.8, 9.79], [2.51, 13.49, 9.79], [0.0, 8.1, 12.29], [2.51, 10.35, 12.29], [2.51, 13.95, 12.29], [0.0, 12.15, 12.29], [2.51, 8.1, 12.29], [0.0, 10.8, 12.29], [0.0, 13.49, 12.29], [2.51, 8.1, 14.8], [0.0, 10.35, 14.8], [0.0, 13.95, 14.8], [2.51, 12.15, 14.8], [0.0, 8.1, 14.8], [2.51, 10.8, 14.8], [2.51, 13.49, 14.8], [0.0, 8.1, 17.3], [2.51, 10.35, 17.3], [2.51, 13.95, 17.3], [0.0, 12.15, 17.3], [2.51, 8.1, 17.3], [0.0, 10.8, 17.3], [0.0, 13.49, 17.3], [2.51, 8.1, 19.81], [0.0, 10.35, 19.81], [0.0, 13.95, 19.81], [2.51, 12.15, 19.81], [0.0, 8.1, 19.81], [2.51, 10.8, 19.81], [2.51, 13.49, 19.81], [0.0, 8.1, 22.31], [2.51, 10.35, 22.31], [2.51, 13.95, 22.31], [0.0, 12.15, 22.31], [2.51, 8.1, 22.31], [0.0, 10.8, 22.31], [0.0, 13.49, 22.31], [2.21, 8.1, 24.76], [4.75, 10.36, 24.8], [0.25, 13.94, 24.88], [2.49, 12.17, 24.8], [4.63, 8.11, 24.88], [2.21, 10.85, 24.77], [2.76, 13.49, 24.81], [4.16, 8.35, 27.45], [1.89, 10.63, 27.4], [2.99, 13.83, 27.36], [4.86, 12.0, 27.16], [1.46, 8.04, 27.53], [4.38, 10.76, 27.14], [0.48, 13.17, 27.18], [2.62, 2.05, 46.5], [2.38, 4.75, 46.5], [3.65, 3.46, 45.74], [1.36, 6.15, 45.74], [4.86, 5.03, 45.84], [0.15, 2.33, 45.84], [1.9, 6.1, 43.93], [3.12, 3.4, 43.93], [0.32, 4.16, 42.58], [4.7, 1.46, 42.58], [1.29, 5.62, 42.18], [3.73, 2.92, 42.18], [2.14, 2.08, 41.4], [2.88, 4.78, 41.4], [0.37, 5.8, 40.29], [4.65, 3.1, 40.29], [1.2, 2.26, 39.49], [3.81, 4.96, 39.49], [2.24, 3.67, 39.11], [2.78, 6.37, 39.11], [4.49, 4.48, 37.77], [0.53, 1.78, 37.77], [2.78, 2.59, 36.42], [2.24, 5.29, 36.43], [3.81, 4.01, 36.04], [1.21, 6.71, 36.04], [4.65, 5.86, 35.24], [0.37, 3.16, 35.24], [2.87, 4.18, 34.14], [2.14, 6.88, 34.11], [3.74, 6.05, 33.39], [1.26, 3.3, 33.4], [4.72, 2.08, 32.89], [0.31, 4.78, 32.96], [1.95, 2.89, 31.63], [3.14, 5.54, 31.61], [0.54, 6.28, 29.95], [4.56, 3.58, 29.88], [1.25, 2.77, 29.93], [3.94, 5.39, 29.95], [2.23, 4.16, 29.05], [2.38, 1.48, 29.16], [2.62, 12.85, 46.5], [2.38, 15.55, 46.5], [3.65, 14.26, 45.74], [1.36, 0.76, 45.74], [4.86, 15.83, 45.84], [0.15, 13.13, 45.84], [1.9, 0.7, 43.93], [3.12, 14.2, 43.93], [0.32, 14.96, 42.58], [4.7, 12.26, 42.58], [1.29, 0.22, 42.18], [3.73, 13.72, 42.18], [2.14, 12.88, 41.4], [2.88, 15.58, 41.4], [0.37, 0.4, 40.29], [4.65, 13.9, 40.29], [1.2, 13.06, 39.49], [3.81, 15.75, 39.49], [2.24, 14.47, 39.11], [2.78, 0.97, 39.11], [4.49, 15.28, 37.77], [0.53, 12.58, 37.77], [2.78, 13.39, 36.42], [2.24, 16.09, 36.43], [3.81, 14.81, 36.04], [1.21, 1.31, 36.04], [4.65, 0.47, 35.24], [0.37, 13.96, 35.24], [2.87, 14.98, 34.12], [2.12, 1.48, 34.12], [3.67, 0.61, 33.19], [1.28, 14.15, 33.39], [4.71, 12.88, 32.96], [0.28, 15.57, 32.94], [1.88, 13.64, 31.62], [3.04, 0.19, 31.54], [0.06, 1.06, 29.68], [4.47, 14.38, 29.95], [1.08, 13.49, 29.95], [3.59, 16.14, 29.44], [1.9, 14.9, 29.04], [2.79, 12.26, 29.05], [2.62, 7.45, 46.5], [2.38, 10.15, 46.5], [3.65, 8.86, 45.74], [1.36, 11.55, 45.74], [4.86, 10.43, 45.84], [0.15, 7.73, 45.84], [1.9, 11.5, 43.93], [3.12, 8.8, 43.93], [0.32, 9.56, 42.58], [4.7, 6.86, 42.58], [1.29, 11.02, 42.18], [3.73, 8.32, 42.18], [2.14, 7.48, 41.4], [2.88, 10.18, 41.4], [0.37, 11.2, 40.29], [4.65, 8.5, 40.29], [1.2, 7.66, 39.49], [3.81, 10.35, 39.49], [2.24, 9.07, 39.11], [2.78, 11.77, 39.11], [4.49, 9.88, 37.77], [0.53, 7.18, 37.77], [2.78, 7.99, 36.42], [2.24, 10.69, 36.43], [3.81, 9.41, 36.04], [1.21, 12.11, 36.04], [4.65, 11.26, 35.24], [0.37, 8.56, 35.24], [2.89, 9.58, 34.12], [2.14, 12.28, 34.14], [3.76, 11.4, 33.4], [1.35, 8.71, 33.19], [4.73, 7.47, 32.94], [0.3, 10.18, 32.89], [1.98, 8.28, 31.54], [3.07, 10.99, 31.63], [0.46, 11.68, 29.88], [4.96, 9.16, 29.68], [1.42, 8.05, 29.44], [3.77, 10.87, 29.93], [2.63, 9.58, 29.17], [3.12, 6.8, 29.04]], "largest_force_eV_per_A": 0.046}, "notes_on_the_results": {"warnings": ["Alone, the slab of Nb₂O₅ has states deep in its gap, as a face that isn't fully reconstructed does. Its bare levels, the dipole and the work may therefore be far from a real surface's, and so may the line-up where the crystals hardly bond."]}, "run_times": ["structure search with the learned potential PET-MAD and D3 (252 atoms): 582 s on 16 vCPUs (Intel Xeon).", "r²SCAN+rVV10 potentials and edges of a bulk crystal in our DFT code, 2 runs (7 to 14 atoms): 4 to 8 s each on 16 vCPUs (AMD EPYC, Intel Xeon).", "HSE06 band edges of a bulk crystal in our DFT code, 2 runs (7 to 14 atoms): 16 to 19 s each on 16 vCPUs (Intel Xeon).", "r²SCAN+rVV10 relaxation of a slab in our DFT code, 3 runs (126 to 252 atoms): 116 to 2,300 s each on 16 vCPUs (AMD EPYC, Intel Xeon).", "r²SCAN+rVV10 single point of a slab in our DFT code, 3 runs (126 to 252 atoms): 63 to 422 s each on 16 vCPUs (AMD EPYC, Intel Xeon)."]}